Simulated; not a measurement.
{"series": "Adsorption of the compounds MCp2 on bare rutile SnO₂(110)", "what_changes": "the central atom M", "about": "These values are gathered from the members' own records, and the series may have further members that aren't given here. A pair of members is compared in the methods that have both. The methods disagree on it if two put it in opposite orders, each by more than any stated margin, and it's otherwise too close to tell if one is within that margin. Signs are counted likewise. A percentage is null where the mean size is within the margin. Agreement between methods doesn't show that they're right.", "quantities": [{"quantity": "adsorption energy, in eV", "methods_and_checks": ["Plane-wave PAW DFT, with one adsorbate in a periodic slab's cell. A learned potential proposed the poses, r²SCAN+rVV10 relaxed the best, and the other functionals took its lowest structure, which they relaxed again on metals and left as it was elsewhere, so another form may be lower in them. Each value is for the lowest structure found in which the adsorbate stays whole, counted from the clean slab and the free adsorbate, and is negative for binding. A member that reacted in every start, or in effect in its lowest structure, is missing. Reactions weren't searched for and no barrier was calculated, so a member with no remark on a lower product may be only metastable too. Members can also differ in their cell, as each one's coverage shows, and unlike surfaces in their slab's thickness and in how fully they're ended."], "members": [{"member": "MgCp2", "note": "0.8 per nm²; Mg bonded to the surface's O at 1.93 Å, with 7 Mg–C bonds much stretched; its class is unchecked against measurements; its own record has a doubt", "r²SCAN+rVV10": -3.4, "rev-vdW-DF2": -2.96, "RPBE-D3": -2.75, "HSE06-D3": -3.49, "ωB97M-V": -3.44}, {"member": "CoCp2", "note": "0.8 per nm²; no bond to the surface; on a denser k-mesh than usual; this state may have a partly filled band, so its energy may depend more than usual on the coverage; its class is unchecked against measurements; its own record has a doubt", "r²SCAN+rVV10": -2.34, "rev-vdW-DF2": -2.59, "RPBE-D3": -2.4}, {"member": "RuCp2", "note": "0.8 per nm²; C partly bonded to the surface's Sn at 2.61 Å; its class is unchecked against measurements", "r²SCAN+rVV10": -1.3, "rev-vdW-DF2": -1.07, "RPBE-D3": -0.95, "HSE06-D3": -1.29, "ωB97M-V": -1.3}], "agreement": {"margin": 0.05, "all methods": {"on_each_member's_sign": {"agree": 3, "disagree": 0}, "on_each_pair's_order": {"agree": 3, "disagree": 0}}, "rev-vdW-DF2 against r²SCAN+rVV10": {"on_each_member's_sign": {"agree": 3, "disagree": 0}, "on_each_pair's_order": {"agree": 3, "disagree": 0}, "mean_difference": 0.14, "mean_absolute_difference_as_percent_of_the_mean_size": 13.1, "mean_absolute_difference_in_changes_between_members_as_percent_of_their_mean_size": 32.9}, "RPBE-D3 against r²SCAN+rVV10": {"on_each_member's_sign": {"agree": 3, "disagree": 0}, "on_each_pair's_order": {"agree": 3, "disagree": 0}, "mean_difference": 0.313, "mean_absolute_difference_as_percent_of_the_mean_size": 15.1, "mean_absolute_difference_in_changes_between_members_as_percent_of_their_mean_size": 33.8}, "HSE06-D3 against r²SCAN+rVV10": {"on_each_member's_sign": {"agree": 2, "disagree": 0}, "on_each_pair's_order": {"agree": 1, "disagree": 0}, "mean_difference": -0.04, "mean_absolute_difference_as_percent_of_the_mean_size": 2.1, "mean_absolute_difference_in_changes_between_members_as_percent_of_their_mean_size": 4.8}, "ωB97M-V against r²SCAN+rVV10": {"on_each_member's_sign": {"agree": 2, "disagree": 0}, "on_each_pair's_order": {"agree": 1, "disagree": 0}, "mean_difference": -0.02, "mean_absolute_difference_as_percent_of_the_mean_size": 0.9, "mean_absolute_difference_in_changes_between_members_as_percent_of_their_mean_size": 1.9}}}]}